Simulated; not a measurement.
{"film": "amorphous In–W oxide (In:W = 14:1)", "defect": "an oxygen vacancy", "series": "Oxygen vacancies in amorphous In–W oxide (In:W = 14:1), from site to site", "method": "Plane-wave PAW DFT in our DFT code, at the one k-point (¼, ¼, ¼) and at the film's own fixed lattice. r²SCAN found the structures, with the middle of a smooth cutoff at 330 eV in the searches and then at 540 eV. HSE06, DD-PBE0 and HISS are single points at those structures, at 510 eV. DD-PBE0 has 1/ε∞ = 0.24 of exact exchange, by the film's calculated ε∞, and HISS is a double range-separated hybrid. An even number of electrons was relaxed without spin, and then tested for a lower magnetic state in r²SCAN, but in the hybrids' single points only at saddles with a narrow gap, and where W has about a fifth or more of r²SCAN's highest filled level. \"HSE06, relaxed\" is no single point, but has each structure converged again in HSE06. At each charge DFT relaxed starting structures about the site, and for a full shell that stayed there a learned potential proposed more. The lowest form at the site was taken, which needn't be the lowest in the cell. Where hops were searched, it then settled, step by step, into any lower minimum that it reaches with its electrons kept, either over less than 0.2 eV or, if that minimum is no hop away, by a way no higher than its lowest hop. Values are for the settled form unless they say otherwise. No search was made for single electrons on one or two W ions, which r²SCAN may not hold. A vacancy lies at that O site of the perfect film which is left over when all O are matched to those by the least movement, so it can move while trapped electrons stay on some of the same metals. An ionised one often settles at another site, and its main level then includes that move. Annealing, which wasn't done, would let an ionised one find lower sites and the glass close up further about it, and so raise its levels. Where no other start held two electrons, some moved metals or an O by 1 to 3 Å to make room for them, and how fast such a form arises is unknown. A hop moves an O or H by over 1.5 Å to another site, or changes what an H is bonded to. It keeps any trapped electrons at every minimum and saddle on its way, and in r²SCAN has a barrier back of at least 0.15 eV. Its barrier is r²SCAN's highest saddle over the start, with no zero-point energy or correction for images. Where it has several, those within 0.1 eV of that one were tested too, and some lower ones, as where its prefactor is large. Its rate adds the waiting time over any of them that lengthens the wait by a quarter or more in some method. An untested one may still be the slowest. A rate is along that one way, and counts no time in any minimum but the start. A hop's end may fall further. A single hop may be undone, so these aren't the activation energies of diffusion. Climbing-image nudged elastic bands (NEBs) ran towards the likeliest neighbouring minima. A saddle was sought at each hump, and any that converged was relaxed down both sides, until saddles, or NEBs with no hump, joined the two ends, or a few rounds had run. The lowest hops found are given, with each sort of end in turn. Rates are from harmonic transition-state theory with quantum modes and no thermal expansion, times Skodje and Truhlar's tunnelling factor for a parabolic barrier. A prefactor is one saddle's rate divided by exp(−barrier/kT), so it includes the zero-point energy, which the barrier leaves out. Every method's rate has r²SCAN's prefactor, in which any other mode within 15 cm⁻¹ of zero counts as 15. The modes are the whole cell's, at the lower cutoff. Structures and charges are r²SCAN's. A metal counts as bonded to O and to H within 2.65 and 2.45 Å for In and 2.55 and 2.25 Å for W. A bond to O is broken or made if it passes that by 0.15 Å on both sides. Coordinates are in Å from the O, the vacant site, the H or the middle of two H.", "film's_making": "The film is modelled by 6 cubic and periodic cells of 156 atoms, with no surface and no hydrogen of their own. They're fully oxidised (In at +3, W at +6), so no cation dopes them, and they have no carriers. A learned potential cooled each from a melt, at 30 K/ps from 1,900 to 700 K, at no pressure. Its cations began mixed at random, and cells so small can't show whether they would separate. 1 more of this film's cells was dropped for beginning to crystallise. r²SCAN relaxed the cells to zero pressure, though a cube keeps a shear stress, mostly of 1 to 2 GPa, and aged them: it put a vacancy (neutral, and +2) or a proton at each O, or a hydride beside each metal atom, relaxed, undid that and relaxed again, and kept forms that were over 0.04 eV lower with no O–O or metal–metal bond. A wider search can still find lower ones. A sputtered or ALD film isn't made so, and its structure may differ.", "known_errors": "A random sample of defects was repeated, across some tens of amorphous oxides of In or Sn with various other cations. At the same structures, 55 r²SCAN barriers differed in VASP by 0.04 eV (root mean square; 5% of their mean). Against the RPA at the same structures, 227 barriers differed by 14% of their mean in r²SCAN, 8% in HSE06, 7% in DD-PBE0 and 18% in HISS (root mean squares). On average r²SCAN's were 7% lower, and HISS's 7% higher. The following tests are of the same methods in amorphous In–Ga–Zn oxides, and not in this film. At 34 sites r²SCAN's search was repeated with twice the effort and another seed. Of their 50 lowest barriers, 37 stayed within 0.05 eV. The rest moved by a median of 24%, and three several-fold, mostly as the defect began in another form. At the full cutoff and with opposite finite differences, 12 hops' r²SCAN prefactors moved by 0.08 of a decade (root mean square; 20%), but the harmonic approximation itself wasn't tested. Converged again in cells eight times as large, in r²SCAN at the lower cutoff, 61 barriers moved by 0.10 eV (root mean square; 12% of their mean), and most where the defect rearranges the film widely. Nine more had saddles whose filled level lay over r²SCAN's conduction edge or within 0.3 eV of it, and at least four of those ionised. Even with their electrons kept at the defect, the nine fell by 25% on average (17% in HSE06 at those structures), and two by over 75%. ", "lab_check": "Nothing that this method gives for defects in this film has been checked against measurements. Against six measured amorphous oxides with Sn or Mg, HSE06's gaps were on average 31% too narrow, and HISS's and DD-PBE0's 12 and 15% off (root mean squares). What follows is of the same method in oxides of In, Ga and Zn alone. We found no measured barrier or rate that is known to be this defect's, so these values are unchecked. Models of films' anneals and transistors' drift that were built on like calculations have missed their tests against measurements.", "cell": {"atoms": "In56 W4 O96", "side_Å": 12.8, "film's_density_g/cm³": 7.04}, "site": "cell 3, site 133 (In4), an O that was chosen at random, apart from its cell's others", "charges": [{"charge": "+2", "start": {"vacant_O_site_in_the_perfect_film,_which_isn't_the_chosen_one": {"its_metals_(and_how_many_O_each_has)": "In at 2.15 Å (5 O), In at 2.16 Å (6 O), In at 2.22 Å (6 O), In at 2.36 Å (6 O)", "Bader_charge_e": -1.3, "electron's_potential_energy_over_the_mean_at_O_eV": 0.26}}, "search": "22 relaxations at neighbouring places, 45 NEBs and 51 saddles", "hops": [{"hop": "the vacancy moves", "saddles_on_the_way": 2, "at_the_highest": "a rearrangement on the way", "film's_change": {"furthest_move": "O by 2.28 Å", "move_over_0.5_Å": "2 O and 3 In", "bonds_broken": "5 In–O", "bonds_made": "5 In–O"}, "saddle": {"its_unstable_mode_moves_most": "In", "moving_O's_metals": "In at 2.10 Å (6 O), In at 2.26 Å (5 O), In at 2.34 Å (6 O), In at 2.58 Å (5 O)", "atoms_within_3.5_Å_of_the_moving_O_xyz": "O 0.00 0.00 0.00; In 1.84 -0.63 -0.80; In 0.17 2.00 -1.03; In 0.82 0.83 2.03; In -1.15 -2.19 -0.76; O 2.69 0.20 1.01; O 0.84 -2.55 -1.06; O -2.69 0.32 1.12; O 1.14 2.63 0.76; O 2.22 1.39 -1.44; O -1.51 1.43 -2.18; In -3.02 0.82 -0.84; O 0.12 -0.85 3.18; O -1.50 -2.67 1.28; O -2.68 -1.15 -1.62", "imaginary_wavenumber_cm⁻¹": 86}, "end": {"metals_about_the_emptied_site": "In4"}, "end_over_the_start_eV": {"r²SCAN": 0.29, "HSE06": 0.2, "DD-PBE0": 0.2, "HISS": 0.18, "HSE06, relaxed": 0.16}, "barrier_eV": {"r²SCAN": 0.65, "HSE06": 0.66, "DD-PBE0": 0.65, "HISS": 0.75, "HSE06, relaxed": 0.66}, "barrier's_range_across_methods": {"eV": 0.1, "percent_of_their_mean": 15}, "repeats": [{"method": "Exact exchange with RPA correlation in our DFT code, on r²SCAN's orbitals, with a screening cutoff of 200 eV and at the same k-point and structures. The program warns of so coarse a mesh, but in one InGaZnO₄ cell a 2×2×2 one moved a level and two barriers by under 0.01 eV (about 1% of a barrier).", "barrier_eV": 0.69}], "zero-point_change_eV": -0.02, "rates": {"100 °C": {"prefactor_THz": 3.5, "log10_of_the_rate_per_second": {"r²SCAN": 3.8, "HSE06": 3.7, "DD-PBE0": 3.8, "HISS": 2.5, "HSE06, relaxed": 3.6}, "range_in_decades": 1.4}, "250 °C": {"prefactor_THz": 3.4, "log10_of_the_rate_per_second": {"r²SCAN": 6.3, "HSE06": 6.2, "DD-PBE0": 6.3, "HISS": 5.3, "HSE06, relaxed": 6.2}, "range_in_decades": 1.0}, "400 °C": {"prefactor_THz": 3.4, "log10_of_the_rate_per_second": {"r²SCAN": 7.7, "HSE06": 7.6, "DD-PBE0": 7.7, "HISS": 6.9, "HSE06, relaxed": 7.6}, "range_in_decades": 0.8}}}, {"hop": "the vacancy moves", "saddles_on_the_way": 3, "at_the_highest": "a rearrangement on the way", "film's_change": {"furthest_move": "O by 2.23 Å", "move_over_0.5_Å": "11 O and 3 In", "bonds_broken": "10 In–O", "bonds_made": "10 In–O"}, "saddle": {"its_unstable_mode_moves_most": "O", "moving_O's_metals": "In at 2.09 Å (5 O), In at 2.22 Å (6 O), In at 2.47 Å (5 O), In at 2.63 Å (5 O)", "atoms_within_3.5_Å_of_the_moving_O_xyz": "O 0.00 0.00 0.00; In -0.72 1.96 -0.17; In 1.11 -1.92 -0.04; In -0.18 0.03 2.46; In 0.14 0.03 -2.63; O 0.29 -1.98 1.96; O 1.29 2.58 0.10; O -0.05 2.11 -2.23; O 2.95 -0.93 0.18; O -0.71 -2.98 -0.58; O -2.62 1.56 0.67; O 1.42 -1.64 -2.26; In 2.91 1.22 0.81; O -2.20 -0.77 2.30; O 1.80 0.89 2.64; In -1.80 -2.65 1.22; O -1.88 -0.54 -2.86", "imaginary_wavenumber_cm⁻¹": 138}, "end": {"metals_about_the_emptied_site": "In4"}, "end_over_the_start_eV": {"r²SCAN": 0.08, "HSE06": 0.08, "DD-PBE0": 0.07, "HISS": 0.09, "HSE06, relaxed": 0.07}, "barrier_eV": {"r²SCAN": 0.7, "HSE06": 0.82, "DD-PBE0": 0.81, "HISS": 1.01, "HSE06, relaxed": 0.74}, "barrier's_range_across_methods": {"eV": 0.31, "percent_of_their_mean": 38}, "zero-point_change_eV": -0.07, "other_saddles_that_slow_it": [{"over_r²SCAN's_highest_eV": {"r²SCAN": -0.03, "HSE06": -0.14, "DD-PBE0": -0.13, "HISS": -0.25}, "imaginary_wavenumber_cm⁻¹": 131, "zero-point_change_eV": -0.04, "prefactor_THz": {"100 °C": 200.0, "250 °C": 190.0, "400 °C": 190.0}}, {"over_r²SCAN's_highest_eV": {"r²SCAN": -0.18, "HSE06": -0.25, "DD-PBE0": -0.24, "HISS": -0.3}, "imaginary_wavenumber_cm⁻¹": 49, "zero-point_change_eV": -0.05, "prefactor_THz": {"100 °C": 98.0, "250 °C": 88.0, "400 °C": 85.0}}], "rates": {"100 °C": {"prefactor_THz": 1700.0, "log10_of_the_rate_per_second": {"r²SCAN": 5.2, "HSE06": 4.0, "DD-PBE0": 4.2, "HISS": 1.6, "HSE06, relaxed": 5.2}, "range_in_decades": 3.6}, "250 °C": {"prefactor_THz": 1400.0, "log10_of_the_rate_per_second": {"r²SCAN": 7.7, "HSE06": 7.1, "DD-PBE0": 7.2, "HISS": 5.4, "HSE06, relaxed": 7.9}, "range_in_decades": 2.5}, "400 °C": {"prefactor_THz": 1300.0, "log10_of_the_rate_per_second": {"r²SCAN": 9.1, "HSE06": 8.7, "DD-PBE0": 8.8, "HISS": 7.5, "HSE06, relaxed": 9.3}, "range_in_decades": 1.8}}, "notes": ["Its prefactor is unusually large, as the modes are much softer at the saddle. The harmonic rate may be too high.", "Its rates count the other saddles given too, while the barrier and the prefactor beside them are those of r²SCAN's highest alone. A height over it is from single points at both saddles, as the search left them, with spin tested only at a narrow gap. Relaxed HSE06 takes HSE06's."]}, {"hop": "the vacancy moves", "saddles_on_the_way": 4, "at_the_highest": "a rearrangement on the way", "film's_change": {"furthest_move": "O by 2.29 Å", "move_over_0.5_Å": "7 O and 1 In", "bonds_broken": "8 In–O", "bonds_made": "6 In–O"}, "saddle": {"its_unstable_mode_moves_most": "O", "moving_O's_metals": "In at 2.08 Å (5 O), In at 2.13 Å (5 O), In at 2.48 Å (6 O), In at 2.58 Å (6 O)", "atoms_within_3.5_Å_of_the_moving_O_xyz": "O 0.00 0.00 0.00; In 1.49 0.46 -1.39; In -1.09 1.12 1.45; In -1.78 -1.72 0.12; In 1.82 -1.30 1.29; O -0.12 -2.31 1.31; O 0.81 0.95 2.48; O 2.31 -1.38 -0.89; O 0.29 2.21 -1.93; O -2.45 -0.69 -1.59; O -2.60 -0.36 1.52; O -1.73 2.50 -0.16; In -1.96 1.48 -1.92", "imaginary_wavenumber_cm⁻¹": 71}, "end": {"metals_about_the_emptied_site": "In4"}, "end_over_the_start_eV": {"r²SCAN": 0.54, "HSE06": 0.61, "DD-PBE0": 0.6, "HISS": 0.7, "HSE06, relaxed": 0.61}, "barrier_eV": {"r²SCAN": 0.75, "HSE06": 0.81, "DD-PBE0": 0.8, "HISS": 0.95, "HSE06, relaxed": 0.78}, "barrier's_range_across_methods": {"eV": 0.2, "percent_of_their_mean": 25}, "zero-point_change_eV": -0.05, "other_saddles_that_slow_it": [{"over_r²SCAN's_highest_eV": {"r²SCAN": -0.1, "HSE06": -0.07, "DD-PBE0": -0.07, "HISS": -0.1}, "imaginary_wavenumber_cm⁻¹": 131, "zero-point_change_eV": -0.06, "prefactor_THz": {"100 °C": 230.0, "250 °C": 200.0, "400 °C": 190.0}}], "rates": {"100 °C": {"prefactor_THz": 270.0, "log10_of_the_rate_per_second": {"r²SCAN": 4.3, "HSE06": 3.4, "DD-PBE0": 3.6, "HISS": 1.5, "HSE06, relaxed": 3.8}, "range_in_decades": 2.8}, "250 °C": {"prefactor_THz": 240.0, "log10_of_the_rate_per_second": {"r²SCAN": 7.1, "HSE06": 6.5, "DD-PBE0": 6.6, "HISS": 5.1, "HSE06, relaxed": 6.8}, "range_in_decades": 2.0}, "400 °C": {"prefactor_THz": 230.0, "log10_of_the_rate_per_second": {"r²SCAN": 8.7, "HSE06": 8.2, "DD-PBE0": 8.3, "HISS": 7.1, "HSE06, relaxed": 8.4}, "range_in_decades": 1.5}}, "notes": ["Its rates count the other saddle given too, while the barrier and the prefactor beside them are those of r²SCAN's highest alone. A height over it is from single points at both saddles, as the search left them, with spin tested only at a narrow gap. Relaxed HSE06 takes HSE06's."]}]}, {"charge": "0", "start": {"vacant_O_site_in_the_perfect_film": {"its_metals_(and_how_many_O_each_has)": "In at 2.17 Å (6 O), In at 2.19 Å (5 O), In at 2.20 Å (5 O), In at 2.42 Å (6 O)", "Bader_charge_e": -1.27, "electron's_potential_energy_over_the_mean_at_O_eV": -0.49}, "trapped_electrons": {"of_the_highest_filled_level": "In with 4 O has 14% (and gains 0.44 e), In with 4 O has 14% (and gains 0.48 e), In with 5 O has 8% (and gains 0.22 e)", "closest_of_those_metals": "In–In at 2.94 Å, against 3.22 in the perfect film"}}, "search": "16 relaxations at neighbouring places, 12 NEBs and 13 saddles", "ionising": "It can give electrons to the conduction band. In r²SCAN the lowest such way found has its top 0.18 eV over the start. That is only an upper bound, and has no rate, since the band lies well over its true edge at this k-point. That way is lower than any hop that was found at this charge, so in r²SCAN it would probably ionise first.", "hops": [{"hop": "the vacancy moves", "saddles_on_the_way": 1, "film's_change": {"furthest_move": "O by 3.20 Å", "move_over_0.5_Å": "1 O", "bonds_broken": "3 In–O", "bonds_made": "3 In–O"}, "saddle": {"its_unstable_mode_moves_most": "O", "moving_O's_metals": "In at 2.16 Å (5 O), In at 2.23 Å (5 O), In at 2.24 Å (6 O)", "atoms_within_3.5_Å_of_the_moving_O_xyz": "O 0.00 0.00 0.00; In -1.90 -0.35 0.97; In -0.91 1.80 -0.94; In 2.08 0.40 -0.71; O 1.09 2.31 -0.43; O -1.24 1.95 1.31; O 0.24 -2.68 0.30; O 1.63 -1.47 -1.82; In 0.83 2.06 1.83; In -0.37 -2.25 -1.76; In 0.81 -1.53 2.72; O -1.19 -0.87 2.91; O -0.51 1.30 -2.99", "imaginary_wavenumber_cm⁻¹": 142}, "end": {"trapped_electrons": {"of_the_highest_filled_level": "In with 3 O has 18% (and gains 0.59 e), In with 5 O has 14% (and gains 0.43 e)", "closest_of_those_metals": "In–In at 2.99 Å, against 3.58 in the perfect film"}, "metals_about_the_emptied_site": "In3"}, "end_over_the_start_eV": {"r²SCAN": -0.77, "HSE06": -0.71, "DD-PBE0": -0.72, "HISS": -0.64, "HSE06, relaxed": -0.71}, "barrier_eV": {"r²SCAN": 1.39, "HSE06": 1.48, "DD-PBE0": 1.48, "HISS": 1.67, "HSE06, relaxed": 1.48}, "barrier's_range_across_methods": {"eV": 0.28, "percent_of_their_mean": 18}, "repeats": [{"method": "Exact exchange with RPA correlation in our DFT code, on r²SCAN's orbitals, with a screening cutoff of 200 eV and at the same k-point and structures. The program warns of so coarse a mesh, but in one InGaZnO₄ cell a 2×2×2 one moved a level and two barriers by under 0.01 eV (about 1% of a barrier).", "barrier_eV": 1.5}], "zero-point_change_eV": -0.04, "rates": {"100 °C": {"prefactor_THz": 73.0, "log10_of_the_rate_per_second": {"r²SCAN": -5.0, "HSE06": -6.2, "DD-PBE0": -6.2, "HISS": -8.7, "HSE06, relaxed": -6.1}, "range_in_decades": 3.7}, "250 °C": {"prefactor_THz": 67.0, "log10_of_the_rate_per_second": {"r²SCAN": 0.4, "HSE06": -0.5, "DD-PBE0": -0.5, "HISS": -2.3, "HSE06, relaxed": -0.4}, "range_in_decades": 2.7}, "400 °C": {"prefactor_THz": 64.0, "log10_of_the_rate_per_second": {"r²SCAN": 3.4, "HSE06": 2.7, "DD-PBE0": 2.7, "HISS": 1.3, "HSE06, relaxed": 2.8}, "range_in_decades": 2.1}}}], "notes": ["The search went on past any minimum in which its electrons stayed on the same two metals, or in the same lone pair of a Sn, Sb or Ge, and counted that as its own site."]}], "note_on_the_runs": "A run of rough relaxations has up to four, with the time of all and the steps of the longest.", "run_times": ["rough r²SCAN relaxations of a search, in our DFT code, 12 runs (155 atoms): 156 to 986 s each on 4 vCPUs (AMD EPYC, Intel Xeon).", "rough r²SCAN bands, with their saddles and descents, in our DFT code, 57 runs (155 atoms): 193 to 8,065 s each on 4 vCPUs (AMD EPYC, Intel Xeon).", "r²SCAN saddle search and single point, in our DFT code, 5 runs (155 atoms): 349 to 1,010 s each on 8 vCPUs (AMD EPYC, Intel Xeon).", "single points in HSE06, DD-PBE0, HISS, with the search for lower states, in our DFT code, 8 runs (155 atoms): 43 to 116 s each on one H100.", "HSE06 saddle search and single point, in our DFT code, 4 runs (155 atoms): 35 to 64 s each on one H100.", "r²SCAN relaxation and single point, in our DFT code, 4 runs (155 atoms): 272 to 1,181 s each on 8 vCPUs (AMD EPYC, Intel Xeon).", "HSE06 relaxation and single point, in our DFT code, 4 runs (155 atoms): 24 to 37 s each on one H100.", "the whole cell's rough r²SCAN force constants, by finite differences, in our DFT code, 10 runs (155 atoms): 153 to 202 s each on one H100.", "single point with r²SCAN, then the RPA, in our DFT code, 4 runs (155 atoms): 94 to 96 s each on one H100.", "single points in r²SCAN, HSE06, DD-PBE0, HISS, with the search for lower states, in our DFT code, 7 runs (155 atoms): 45 to 91 s each on one H100."]}